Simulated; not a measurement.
{"formula": "Fr2GeB4O9", "space_group": "C2", "property": "orbital make-up of the electronic states", "method": {"name": "r²SCAN, with Löwdin's projections of the states", "program": "our DFT code", "known_error": "In our tests on 61 crystals, our DFT code and VASP agreed within 0.05 eV on a centre and 1 point on a share nine times in ten, but another choice of orbitals often changes a share by 10 to 60% of itself, and typically moves a centre by 0.1 eV, or by 0.3 for an early metal's d and 0.7 for a metal's p."}, "notes": ["Our DFT code projects the states on free atoms' orbitals, made orthogonal by Löwdin's method, and our own script averages over energy, so counts and shares are approximate.", "A shell's centre is the mean energy of the middle 80% of its filled states, over all its element's atoms, and its marks are the means around their 10% and 90% points. Its count includes its share of the bonds, so a formally empty shell has one too.", "What a shell has below the lowest energy that is counted, as in the 2s bands of N, O and F, is left out, so its count can be short.", "Energies are from the valence-band top, and states are counted down to −12 eV, or −17 for Ge 4s. A shell may have gaps between its marks, so its centre is a mean and needn't be a level. Weight in a distant band can pull a mark far out, and the centre too.", "The shares of the highest filled and the lowest empty state are means over any states that are degenerate with them. Those within 0.3 eV can differ, since a flatter band nearby can outweigh that state.", "The values leave out spin–orbit coupling.", "The remaining notes are on the crystal's structure and ground state.", "Nearly all the compounds of Fr from which the hull is built are copies of like elements' compounds, so a missing competing phase is likelier than usual.", "The gap in r²SCAN is typically 20 to 30% too narrow, by our tests."], "caution": "Some of these results are doubtful; see the notes after them.", "structure": {"cell": {"a": 9.575, "b": 10.052, "c": 6.835, "beta": 133.55}, "sites": [["Fr", "2a", 0, 0, 0], ["Fr", "2b", 0, 0.2716, 0.5], ["Ge", "2a", 0, 0.5145, 0], ["B", "4c", 0.0587, 0.6744, 0.393], ["B", "4c", 0.218, 0.8131, 0.7973], ["O", "2b", 0, 0.5931, 0.5], ["O", "4c", 0.1064, 0.7583, 0.8333], ["O", "4c", 0.1372, 0.5993, 0.3042], ["O", "4c", 0.1642, 0.4157, 0.0257], ["O", "4c", 0.2165, 0.7702, 0.6074]], "relaxed_in": "r²SCAN", "starting_structure": "a guess, made by putting other elements into another crystal's structure, with its cell estimated from like compounds, by learned potentials and a fit to DFT's volumes"}, "values": {"filled_shells": {"Ge 4s": {"electrons_per_atom": 0.6, "centre_eV": -8.46, "lower_mark_eV": -9.4, "upper_mark_eV": -4.7}, "Ge 4p": {"electrons_per_atom": 1.0, "centre_eV": -5.05, "lower_mark_eV": -7.7, "upper_mark_eV": -2.2}, "B 2p": {"electrons_per_atom": 1.1, "centre_eV": -5.08, "lower_mark_eV": -7.2, "upper_mark_eV": -2.6}, "O 2p": {"electrons_per_atom": 5.0, "centre_eV": -3.05, "lower_mark_eV": -7.1, "upper_mark_eV": -0.7}}, "shares_within_0.3_eV_of_the_valence_band_top_percent": {"O 2p": 96, "B 2p": 1, "the rest": 2}, "shares_within_0.3_eV_of_the_conduction_band_bottom_percent": {"Ge 4s": 6, "O 2p": 6, "B 2p": 1, "the rest": 86}, "shares_of_the_highest_filled_state_percent": {"O 2p": 97, "B 2p": 1, "the rest": 2}, "shares_of_the_lowest_empty_state_percent": {"Ge 4s": 5, "O 2p": 4, "B 2p": 1, "the rest": 90}}, "ground_state": {"method": "r²SCAN", "program": "our DFT code", "energy_above_hull_meV_per_atom": 0, "magnetic_order": "none"}, "notes_on_the_results": {"notes": ["The rest of the states lies in shells that aren't named, such as most elements' outer s, or in no orbital, as between the atoms. At the conduction-band bottom it is so large that the named shells are a poor description. Most metals' empty p shells aren't projected on, so their neighbours' counts and shares take in part of that weight."]}, "run_times": {"this_property": ["Our DFT code, r²SCAN single point with density of states (16 atoms, 5×5×5 k-mesh, 1,100-point k-mesh for the density of states): 1.7 min on 16 vCPUs (Intel Xeon)."]}}